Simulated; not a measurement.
{"material": "Pnma InSbS₃(001) on P2₁2₁2₁ BaSiO₃(001)", "family": "junctions of semiconductors and insulators", "design": {"substrate": "BaSiO3", "film": "InSbS3", "fit": 1}, "method": "One abrupt interface between two stoichiometric slabs in vacuum, at 0 K, with the film strained to the substrate. Indices are on the axes of each space group's standard setting. Each crystal was relaxed beforehand in r²SCAN+rVV10 in VASP. The learned potential PET-MAD ranked its faces and endings, and with D3 chose the arrangement, and but for magnetic metals and some other magnets set the film's thinning and inner displacements and each slab's far face, which DFT holds as they are. r²SCAN+rVV10 in our DFT code (PAW, 480 eV, dipole correction) relaxed up to 6 Å on each side of the interface, and the same atoms of each slab alone, for up to three pairs of endings. The values are those of the pair with the highest work of separation less the cost of its two cuts, which is the potential's less what the bare slabs gain in DFT. Band edges are those of the unstrained bulk crystals in HSE06, plus any spin–orbit shift from r²SCAN in VASP, lined up by the atoms' potentials in each slab's middle, and followed to the interface along any field there.", "check_against_measurements": {"summary": "The valence offsets were compared with published measurements on 103 pairs, whatever face was measured, and the conduction offsets on 40, many of them derived from measured gaps. They were 0.91 and 0.93 eV off (root mean square). Half of the valence offsets were within 0.38 eV, but 19 missed by over 1 eV, and the worst by 3.9 eV. Sorted afterwards, those with a face that is said to be made neutral by a partly filled plane, or with a warning of a field, did no better than predicting no change, and those with a gap of over 6 eV were about 1.2 eV off. The work and the dipole are unchecked. About a fifth of the library was added after this comparison: most of its magnets, ordered alloys and semimetals, every crystal of over 24 atoms, and those with Pr, Nd or a noble gas.", "properties": {"valence offset": {"bar": "missed, with a mean error in a change of 0.92 eV, against a bar of 0.35 and 1.76 for predicting no change", "least_change_taken_as_resolved": "0.95 eV"}, "conduction offset": {"bar": "missed, with a mean error in a change of 0.70 eV, against a bar of 0.35 and 1.42 for predicting no change", "least_change_taken_as_resolved": "0.95 eV"}}}, "warnings": ["Nothing tests how far the two crystals would react in time, or whether this interface could be grown. Other faces, endings or oxygen contents can give very different values."], "substrate": {"formula": "BaSiO3", "space_group": "P2_12_12_1", "lattice_lengths_A": [4.569, 5.577, 12.419], "face": "(001)", "cells_in_the_ending": 1, "outer_planes_before_relaxing": "O, Ba at 0.3 Å, SiO at 1.0 Å, O at 1.5 Å", "on_the_relaxed_bare_face": "each element's outermost atom lies at a depth of 0.0 Å for O, 0.3 Å for Ba and 1.1 Å for Si", "hse06_gap_eV": 6.46, "r2scan_rvv10_gap_without_spin_orbit_coupling_eV": 5.34, "spin_orbit_coupling_included": true, "bare_ionisation_energy_eV": 6.37, "bare_electron_affinity_eV": -0.09}, "film": {"formula": "InSbS3", "space_group": "Pnma", "lattice_lengths_A": [9.315, 3.827, 13.332], "face": "(001)", "cells_in_the_ending": 1, "outer_planes_before_relaxing": "S, Sb at 0.8 Å, S at 1.2 Å, In at 2.2 Å", "on_the_relaxed_bare_face": "each element's outermost atom lies at a depth of 0.0 Å for S, 1.0 Å for Sb and 2.1 Å for In", "note": "The lattice lengths are the unstrained crystal's, and the bare levels the strained film's.", "hse06_gap_eV": 2.15, "r2scan_rvv10_gap_without_spin_orbit_coupling_eV": 1.7, "spin_orbit_coupling_included": true, "bare_ionisation_energy_eV": 6.54, "bare_electron_affinity_eV": 4.38}, "fit": "3 cells of InSbS₃(001) on 4 of BaSiO₃(001), with [100] along [100], in 101.9 Å² and 210 atoms; the film is strained by −1.9% and −2.9% in the plane and +2.3% along its normal", "values": {"valence_offset_eV": 1.25, "conduction_offset_eV": -3.06, "work_of_separation_J_per_m2": 0.34, "shortest_distance_across_A": 2.11, "interface_dipole_eV": 1.42, "alignment": "straddling (type I), with the lower conduction edge in InSbS₃ and the higher valence edge in InSbS₃"}, "standard_errors": {}, "definitions": {"valence_offset_eV": "The film's valence edge less the substrate's.", "conduction_offset_eV": "The film's conduction edge less the substrate's.", "work_of_separation_J_per_m2": "The energy to part the interface into two relaxed slabs, with the film still strained.", "shortest_distance_across_A": "The shortest distance between an atom of the substrate and one of the film.", "interface_dipole_eV": "How far joining raises the film's levels against the substrate's, from where a common vacuum level puts them."}, "search": ["the learned potential PET-MAD, with D3's dispersion, relaxed 32 placings, and has a work of separation of 0.39 J/m² for this one", "BaSiO₃ ends, before relaxing and in one cell of its face, in O, Ba at 0.3 Å, SiO at 1.0 Å, O at 1.5 Å", "InSbS₃ ends, before relaxing and in one cell of its face, in S, Sb at 0.8 Å, S at 1.2 Å, In at 2.2 Å"], "other_endings": [], "bonding": "shortest distance across 2.11 Å (Sb–O, the film's atom first); contacts within 1.17 times their covalent radii and 0.7 Å of both atoms' shortest: Sb–O 1.0 per nm² at 2.11 Å, S–Ba 3.9 per nm² at 2.99–3.55 Å", "structure": {"cell_A": [[9.139, 0.0, 0.0], [0.0, 11.153, 0.0], [0.0, 0.0, 51.2]], "symbols": "O Ba O Si O O Si O Ba O O Ba O Si O O Si O Ba O O Ba O Si O O Si O Ba O O Ba O Si O O Si O Ba O O Ba O Si O O Si O Ba O O Ba O Si O O Si O Ba O O Ba O Si O O Si O Ba O O Ba O Si O O Si O Ba O O Ba O Si O O Si O Ba O O Ba O Si O O Si O Ba O O Ba O Si O O Si O Ba O O Ba O Si O O Si O Ba O S Sb S In S S In S Sb S S Sb S In S S In S Sb S S Sb S In S S In S Sb S S Sb S In S S In S Sb S S Sb S In S S In S Sb S S Sb S In S S In S Sb S S Sb S In S S In S Sb S S Sb S In S S In S Sb S S Sb S In S S In S Sb S", "substrate_atoms": 120, "positions_from_the_learned_potential_A": [[3.47, 2.27, 6.67], [1.26, 3.79, 6.96], [3.47, 5.15, 7.46], [3.77, 1.13, 7.73], [0.84, 1.17, 8.11], [3.13, 1.52, 9.24], [1.5, 1.66, 9.55], [1.21, 3.23, 9.74], [3.54, 4.53, 10.41], [1.16, 0.66, 10.76], [3.41, 3.43, 12.79], [1.05, 1.76, 13.12], [3.4, 0.45, 13.7], [3.1, 4.47, 13.97], [1.48, 4.36, 14.34], [3.76, 4.01, 15.42], [0.81, 3.89, 15.79], [1.11, 2.34, 16.06], [3.34, 1.03, 16.64], [1.13, 4.94, 16.97], [3.62, 2.18, 19.0], [1.23, 3.83, 19.36], [3.48, 5.18, 19.89], [3.78, 1.13, 20.19], [0.77, 1.3, 20.5], [3.07, 1.65, 21.59], [1.45, 1.65, 22.01], [1.1, 3.19, 22.29], [3.5, 4.58, 22.68], [1.2, 0.44, 23.0], [3.47, 7.85, 6.67], [1.26, 9.37, 6.96], [3.47, 10.73, 7.46], [3.77, 6.7, 7.73], [0.84, 6.75, 8.11], [3.13, 7.09, 9.24], [1.5, 7.23, 9.55], [1.21, 8.8, 9.74], [3.54, 10.11, 10.41], [1.16, 6.24, 10.76], [3.41, 9.01, 12.79], [1.05, 7.33, 13.12], [3.4, 6.02, 13.7], [3.1, 10.05, 13.97], [1.48, 9.93, 14.34], [3.76, 9.58, 15.42], [0.81, 9.47, 15.79], [1.11, 7.92, 16.06], [3.34, 6.61, 16.64], [1.13, 10.51, 16.97], [3.53, 7.76, 18.97], [1.2, 9.37, 19.28], [3.4, 10.76, 19.85], [3.82, 6.72, 20.14], [0.86, 6.78, 20.4], [3.11, 7.2, 21.58], [1.46, 7.19, 21.91], [1.14, 8.74, 22.15], [3.45, 9.95, 22.46], [1.16, 6.07, 22.98], [8.04, 2.27, 6.67], [5.83, 3.79, 6.96], [8.04, 5.15, 7.46], [8.34, 1.13, 7.73], [5.41, 1.17, 8.11], [7.7, 1.52, 9.24], [6.07, 1.66, 9.55], [5.77, 3.23, 9.74], [8.11, 4.53, 10.41], [5.73, 0.66, 10.76], [7.98, 3.43, 12.79], [5.62, 1.76, 13.12], [7.97, 0.45, 13.7], [7.67, 4.47, 13.97], [6.05, 4.36, 14.34], [8.33, 4.01, 15.42], [5.38, 3.89, 15.79], [5.68, 2.34, 16.06], [7.91, 1.03, 16.64], [5.7, 4.94, 16.97], [7.83, 2.01, 19.1], [5.84, 3.82, 19.34], [8.06, 5.12, 19.81], [8.29, 1.02, 20.27], [5.35, 1.02, 20.75], [7.64, 1.36, 21.79], [6.04, 1.67, 22.11], [5.82, 3.23, 22.21], [8.18, 4.62, 23.09], [5.61, 0.78, 23.43], [8.04, 7.85, 6.67], [5.83, 9.37, 6.96], [8.04, 10.73, 7.46], [8.34, 6.7, 7.73], [5.41, 6.75, 8.11], [7.7, 7.09, 9.24], [6.07, 7.23, 9.55], [5.77, 8.8, 9.74], [8.11, 10.11, 10.41], [5.73, 6.24, 10.76], [7.98, 9.01, 12.79], [5.62, 7.33, 13.12], [7.97, 6.02, 13.7], [7.67, 10.05, 13.97], [6.05, 9.93, 14.34], [8.33, 9.58, 15.42], [5.38, 9.47, 15.79], [5.68, 7.92, 16.06], [7.91, 6.61, 16.64], [5.7, 10.51, 16.97], [8.0, 7.72, 18.98], [5.87, 9.41, 19.34], [8.09, 10.61, 20.04], [8.35, 6.66, 20.13], [5.43, 6.82, 20.55], [7.74, 7.09, 21.61], [6.12, 7.22, 22.04], [5.85, 8.78, 22.29], [8.32, 10.03, 23.08], [5.83, 6.11, 23.13], [6.71, 4.72, 44.53], [5.24, 2.86, 43.56], [0.72, 2.86, 43.33], [8.38, 4.72, 42.45], [3.69, 4.71, 41.78], [6.61, 2.86, 41.51], [1.85, 2.86, 41.05], [0.41, 4.72, 40.11], [4.91, 4.71, 39.6], [3.35, 2.85, 38.85], [7.91, 2.86, 37.67], [0.32, 4.71, 36.88], [5.03, 4.72, 36.44], [6.46, 2.86, 35.46], [1.95, 2.84, 35.03], [8.23, 4.72, 34.68], [3.72, 4.69, 34.23], [5.15, 2.83, 33.26], [0.72, 2.84, 32.82], [2.26, 4.69, 32.02], [6.83, 4.7, 30.87], [5.2, 2.79, 30.02], [0.65, 2.86, 29.66], [8.32, 4.67, 28.68], [3.56, 4.7, 28.25], [6.55, 2.87, 27.91], [1.95, 2.76, 27.42], [0.36, 4.58, 26.35], [5.05, 4.75, 26.32], [3.53, 2.8, 25.24], [6.71, 8.44, 44.53], [5.24, 6.58, 43.56], [0.72, 6.58, 43.33], [8.38, 8.44, 42.45], [3.69, 8.43, 41.78], [6.61, 6.57, 41.51], [1.85, 6.58, 41.05], [0.41, 8.43, 40.11], [4.91, 8.43, 39.6], [3.35, 6.57, 38.85], [7.91, 6.57, 37.67], [0.32, 8.43, 36.88], [5.03, 8.44, 36.44], [6.46, 6.58, 35.46], [1.95, 6.55, 35.03], [8.23, 8.44, 34.68], [3.72, 8.41, 34.23], [5.15, 6.55, 33.26], [0.72, 6.56, 32.82], [2.26, 8.41, 32.02], [6.83, 8.42, 30.87], [5.29, 6.55, 30.29], [0.65, 6.57, 29.46], [8.32, 8.46, 28.67], [3.59, 8.41, 28.29], [6.44, 6.55, 27.95], [1.71, 6.57, 27.11], [0.37, 8.58, 26.37], [5.09, 8.42, 26.35], [3.53, 6.59, 25.31], [6.71, 1.0, 44.53], [5.24, 10.3, 43.56], [0.72, 10.29, 43.33], [8.38, 1.0, 42.45], [3.69, 1.0, 41.78], [6.61, 10.29, 41.51], [1.85, 10.29, 41.05], [0.41, 1.0, 40.11], [4.91, 1.0, 39.6], [3.35, 10.29, 38.85], [7.91, 10.29, 37.67], [0.32, 1.0, 36.88], [5.03, 1.01, 36.44], [6.46, 10.3, 35.46], [1.95, 10.27, 35.03], [8.23, 1.0, 34.68], [3.72, 0.97, 34.23], [5.15, 10.27, 33.26], [0.72, 10.28, 32.82], [2.26, 0.98, 32.02], [6.83, 0.98, 30.87], [5.23, 10.31, 30.06], [0.61, 10.27, 29.71], [8.35, 1.0, 28.73], [3.75, 1.02, 28.28], [6.54, 10.26, 27.92], [1.95, 10.36, 27.54], [0.41, 0.95, 26.49], [5.23, 1.03, 25.49], [3.58, 10.34, 25.43]], "relaxed_positions_A": [[3.47, 2.27, 6.67], [1.26, 3.79, 6.96], [3.47, 5.15, 7.46], [3.77, 1.13, 7.73], [0.84, 1.17, 8.11], [3.13, 1.52, 9.24], [1.5, 1.66, 9.55], [1.21, 3.23, 9.74], [3.54, 4.53, 10.41], [1.16, 0.66, 10.76], [3.41, 3.43, 12.79], [1.05, 1.76, 13.12], [3.4, 0.45, 13.7], [3.1, 4.47, 13.97], [1.48, 4.36, 14.34], [3.76, 4.01, 15.42], [0.81, 3.89, 15.79], [1.11, 2.34, 16.06], [3.34, 1.03, 16.64], [1.13, 4.94, 16.97], [3.63, 2.21, 19.01], [1.23, 3.82, 19.35], [3.49, 5.18, 19.87], [3.79, 1.13, 20.17], [0.77, 1.29, 20.51], [3.08, 1.62, 21.58], [1.46, 1.64, 22.0], [1.13, 3.18, 22.3], [3.5, 4.57, 22.63], [1.21, 0.43, 22.99], [3.47, 7.85, 6.67], [1.26, 9.37, 6.96], [3.47, 10.73, 7.46], [3.77, 6.7, 7.73], [0.84, 6.75, 8.11], [3.13, 7.09, 9.24], [1.5, 7.23, 9.55], [1.21, 8.8, 9.74], [3.54, 10.11, 10.41], [1.16, 6.24, 10.76], [3.41, 9.01, 12.79], [1.05, 7.33, 13.12], [3.4, 6.02, 13.7], [3.1, 10.05, 13.97], [1.48, 9.93, 14.34], [3.76, 9.58, 15.42], [0.81, 9.47, 15.79], [1.11, 7.92, 16.06], [3.34, 6.61, 16.64], [1.13, 10.51, 16.97], [3.55, 7.78, 18.98], [1.2, 9.35, 19.27], [3.41, 10.77, 19.8], [3.83, 6.72, 20.14], [0.86, 6.77, 20.4], [3.12, 7.19, 21.57], [1.47, 7.18, 21.9], [1.15, 8.73, 22.14], [3.44, 9.96, 22.4], [1.18, 6.06, 22.97], [8.04, 2.27, 6.67], [5.83, 3.79, 6.96], [8.04, 5.15, 7.46], [8.34, 1.13, 7.73], [5.41, 1.17, 8.11], [7.7, 1.52, 9.24], [6.07, 1.66, 9.55], [5.77, 3.23, 9.74], [8.11, 4.53, 10.41], [5.73, 0.66, 10.76], [7.98, 3.43, 12.79], [5.62, 1.76, 13.12], [7.97, 0.45, 13.7], [7.67, 4.47, 13.97], [6.05, 4.36, 14.34], [8.33, 4.01, 15.42], [5.38, 3.89, 15.79], [5.68, 2.34, 16.06], [7.91, 1.03, 16.64], [5.7, 4.94, 16.97], [7.83, 2.0, 19.11], [5.85, 3.82, 19.34], [8.07, 5.11, 19.84], [8.29, 1.01, 20.28], [5.36, 1.02, 20.74], [7.64, 1.35, 21.8], [6.04, 1.66, 22.11], [5.82, 3.23, 22.22], [8.19, 4.6, 23.08], [5.61, 0.77, 23.43], [8.04, 7.85, 6.67], [5.83, 9.37, 6.96], [8.04, 10.73, 7.46], [8.34, 6.7, 7.73], [5.41, 6.75, 8.11], [7.7, 7.09, 9.24], [6.07, 7.23, 9.55], [5.77, 8.8, 9.74], [8.11, 10.11, 10.41], [5.73, 6.24, 10.76], [7.98, 9.01, 12.79], [5.62, 7.33, 13.12], [7.97, 6.02, 13.7], [7.67, 10.05, 13.97], [6.05, 9.93, 14.34], [8.33, 9.58, 15.42], [5.38, 9.47, 15.79], [5.68, 7.92, 16.06], [7.91, 6.61, 16.64], [5.7, 10.51, 16.97], [8.0, 7.71, 18.98], [5.88, 9.39, 19.33], [8.1, 10.59, 20.06], [8.35, 6.66, 20.14], [5.43, 6.81, 20.56], [7.75, 7.09, 21.62], [6.13, 7.22, 22.05], [5.85, 8.79, 22.3], [8.3, 10.0, 23.04], [5.84, 6.12, 23.15], [6.74, 4.72, 44.55], [5.27, 2.87, 43.58], [0.75, 2.86, 43.35], [8.41, 4.72, 42.47], [3.72, 4.72, 41.8], [6.64, 2.86, 41.53], [1.88, 2.86, 41.07], [0.44, 4.72, 40.12], [4.94, 4.72, 39.62], [3.38, 2.86, 38.87], [7.94, 2.86, 37.69], [0.35, 4.72, 36.9], [5.06, 4.73, 36.46], [6.49, 2.87, 35.48], [1.98, 2.84, 35.04], [8.26, 4.72, 34.69], [3.75, 4.69, 34.25], [5.18, 2.83, 33.27], [0.75, 2.85, 32.83], [2.29, 4.7, 32.04], [6.86, 4.71, 30.89], [5.26, 2.81, 30.04], [0.68, 2.86, 29.65], [8.35, 4.67, 28.68], [3.59, 4.71, 28.22], [6.57, 2.87, 27.92], [1.96, 2.77, 27.41], [0.38, 4.6, 26.36], [5.05, 4.74, 26.27], [3.53, 2.82, 25.2], [6.74, 8.44, 44.55], [5.27, 6.59, 43.58], [0.75, 6.58, 43.35], [8.41, 8.44, 42.47], [3.72, 8.44, 41.8], [6.64, 6.58, 41.53], [1.88, 6.58, 41.07], [0.44, 8.44, 40.12], [4.94, 8.44, 39.62], [3.38, 6.58, 38.87], [7.94, 6.58, 37.69], [0.35, 8.44, 36.9], [5.06, 8.45, 36.46], [6.49, 6.58, 35.48], [1.98, 6.56, 35.04], [8.26, 8.44, 34.69], [3.75, 8.41, 34.25], [5.18, 6.55, 33.27], [0.75, 6.56, 32.83], [2.29, 8.42, 32.04], [6.86, 8.42, 30.89], [5.32, 6.56, 30.26], [0.67, 6.57, 29.49], [8.35, 8.46, 28.66], [3.62, 8.4, 28.26], [6.48, 6.55, 27.94], [1.77, 6.57, 27.15], [0.4, 8.55, 26.37], [5.09, 8.41, 26.29], [3.54, 6.59, 25.28], [6.74, 1.01, 44.55], [5.27, 10.3, 43.58], [0.75, 10.3, 43.35], [8.41, 1.01, 42.47], [3.72, 1.0, 41.8], [6.64, 10.3, 41.53], [1.88, 10.3, 41.07], [0.44, 1.0, 40.12], [4.94, 1.0, 39.62], [3.38, 10.29, 38.87], [7.94, 10.3, 37.69], [0.35, 1.0, 36.9], [5.06, 1.01, 36.46], [6.49, 10.3, 35.48], [1.98, 10.28, 35.04], [8.26, 1.0, 34.69], [3.75, 0.98, 34.25], [5.18, 10.27, 33.27], [0.75, 10.28, 32.83], [2.29, 0.98, 32.04], [6.86, 0.99, 30.89], [5.28, 10.31, 30.07], [0.64, 10.27, 29.69], [8.37, 1.0, 28.72], [3.77, 1.01, 28.19], [6.57, 10.27, 27.92], [1.97, 10.36, 27.5], [0.42, 0.97, 26.47], [5.2, 1.01, 25.49], [3.56, 10.29, 25.37]], "largest_force_eV_per_A": 0.018}, "run_times": ["structure search with the learned potential PET-MAD and D3 (210 atoms): 495 s on 16 vCPUs (Intel Xeon).", "r²SCAN+rVV10 potentials and edges of a bulk crystal in our DFT code, 2 runs (20 atoms): 7 to 14 s each on 16 vCPUs (AMD EPYC, Intel Xeon).", "HSE06 band edges of a bulk crystal in our DFT code, 2 runs (20 atoms): 12 to 15 s each on 16 vCPUs (AMD EPYC).", "r²SCAN+rVV10 relaxation of a slab in our DFT code, 3 runs (90 to 210 atoms): 66 to 665 s each on 16 vCPUs (AMD EPYC).", "r²SCAN+rVV10 single point of a slab in our DFT code, 3 runs (90 to 210 atoms): 40 to 170 s each on 16 vCPUs (AMD EPYC, Intel Xeon)."]}